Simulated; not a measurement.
{"series": "Adsorption of MoF6 on monoclinic HfO₂(-111)", "what_changes": "how the surface is ended", "about": "These values are gathered from the members' own records, and the series may have further members that aren't given here. A pair of members is compared in the methods that have both. The methods disagree on it if two put it in opposite orders, each by more than any stated margin, and it's otherwise too close to tell if one is within that margin. Signs are counted likewise. A percentage is null where the mean size is within the margin. Agreement between methods doesn't show that they're right.", "quantities": [{"quantity": "adsorption energy, in eV", "methods_and_checks": ["Plane-wave PAW DFT, with one adsorbate in a periodic slab's cell. A learned potential proposed the poses, r²SCAN+rVV10 relaxed the best, and the other functionals took its lowest structure, which they relaxed again on metals and left as it was elsewhere, so another form may be lower in them. Each value is for the lowest structure found in which the adsorbate stays whole, counted from the clean slab and the free adsorbate, and is negative for binding. A member that reacted in every start, or in effect in its lowest structure, is missing. Reactions weren't searched for and no barrier was calculated, so a member with no remark on a lower product may be only metastable too. Members can also differ in their cell, as each one's coverage shows, and unlike surfaces in their slab's thickness and in how fully they're ended."], "members": [{"member": "bare monoclinic HfO₂(-111)", "note": "0.8 per nm²; Mo bonded to the surface's O at 1.84 Å; the search also met a lower product of a reaction, at -3.42 eV in r²SCAN+rVV10; its class is unchecked against measurements", "r²SCAN+rVV10": -2.81, "rev-vdW-DF2": -2.1, "RPBE-D3": -1.64, "HSE06-D3": -2.67, "ωB97M-V": -2.73}, {"member": "chlorinated monoclinic HfO₂(-111), with 2.3 terminal Cl and 6.9 bridging Cl per nm²", "note": "0.8 per nm²; no bond to the surface; its class is unchecked against measurements", "r²SCAN+rVV10": -0.33, "rev-vdW-DF2": -0.24, "RPBE-D3": -0.3, "HSE06-D3": -0.41, "ωB97M-V": -0.33}, {"member": "fluorinated monoclinic HfO₂(-111), with 18.3 F per nm²", "note": "0.8 per nm²; F bonded to the surface's Hf at 2.37 Å, with 1 Hf–F bond of the slab opened; counted from a metastable form of the clean slab; its class is unchecked against measurements", "r²SCAN+rVV10": -0.54, "rev-vdW-DF2": -0.28, "RPBE-D3": -0.21, "HSE06-D3": -0.56, "ωB97M-V": -0.51}, {"member": "hydroxylated monoclinic HfO₂(-111), with 2.3 terminal OH and 2.3 bridging OH per nm²", "note": "0.8 per nm²; Mo bonded to the surface's O at 1.95 Å, hydrogen-bonded, with 1 Mo–F bond much stretched; its class is unchecked against measurements; its own record has a doubt", "r²SCAN+rVV10": -2.8, "rev-vdW-DF2": -2.04, "RPBE-D3": -1.39, "HSE06-D3": -2.52, "ωB97M-V": -2.71}, {"member": "hydroxylated monoclinic HfO₂(-111), with 2.3 terminal OH, 2.3 bridging OH and 2.3 H₂O per nm²", "note": "0.8 per nm²; Mo bonded to the surface's O at 1.92 Å, hydrogen-bonded, with 1 Hf–O bond of the slab opened; its class is unchecked against measurements", "r²SCAN+rVV10": -2.67, "rev-vdW-DF2": -1.86, "RPBE-D3": -1.22, "HSE06-D3": -2.37, "ωB97M-V": -2.56}], "agreement": {"margin": 0.05, "all methods": {"on_each_member's_sign": {"agree": 5, "disagree": 0}, "on_each_pair's_order": {"agree": 8, "disagree": 1, "too_close_to_tell": 1}}, "rev-vdW-DF2 against r²SCAN+rVV10": {"on_each_member's_sign": {"agree": 5, "disagree": 0}, "on_each_pair's_order": {"agree": 8, "disagree": 0, "too_close_to_tell": 2}, "mean_difference": 0.526, "mean_absolute_difference_as_percent_of_the_mean_size": 28.7, "mean_absolute_difference_in_changes_between_members_as_percent_of_their_mean_size": 26.9}, "RPBE-D3 against r²SCAN+rVV10": {"on_each_member's_sign": {"agree": 5, "disagree": 0}, "on_each_pair's_order": {"agree": 8, "disagree": 1, "too_close_to_tell": 1}, "mean_difference": 0.878, "mean_absolute_difference_as_percent_of_the_mean_size": 48.0, "mean_absolute_difference_in_changes_between_members_as_percent_of_their_mean_size": 54.3}, "HSE06-D3 against r²SCAN+rVV10": {"on_each_member's_sign": {"agree": 5, "disagree": 0}, "on_each_pair's_order": {"agree": 9, "disagree": 0, "too_close_to_tell": 1}, "mean_difference": 0.124, "mean_absolute_difference_as_percent_of_the_mean_size": 9.0, "mean_absolute_difference_in_changes_between_members_as_percent_of_their_mean_size": 14.7}, "ωB97M-V against r²SCAN+rVV10": {"on_each_member's_sign": {"agree": 5, "disagree": 0}, "on_each_pair's_order": {"agree": 9, "disagree": 0, "too_close_to_tell": 1}, "mean_difference": 0.062, "mean_absolute_difference_as_percent_of_the_mean_size": 3.4, "mean_absolute_difference_in_changes_between_members_as_percent_of_their_mean_size": 3.9}}}]}